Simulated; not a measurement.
{"formula": "Ra2(NO3)(OH)3", "space_group": "P-62m", "property": "band gap", "method": {"name": "HSE06, without phonons or spin–orbit coupling, but for the values that name the coupling", "program": "dft", "known_error": "In our tests on crystals other than halides to which it gave 4 to 6 eV, HSE06 missed 14 measured band gaps by 0.4 eV on average, nearly always too narrow, and 28 edges of absorption by as much, either way."}, "notes": ["The change that spin–orbit coupling makes to the gap is from HSE06 made self-consistent with it.", "The remaining notes are on the crystal's structure and ground state.", "Nearly all the compounds of Ra from which the hull is built are copies of like elements' compounds, so a missing competing phase is likelier than usual."], "values": {"band_gap_eV": 4.32, "gap_type": "direct", "valence_top_at": "A", "conduction_bottom_at": "A", "least_direct_gap_eV": 4.32, "band_gap_with_spin_orbit_eV": 4.15, "least_direct_gap_with_spin_orbit_eV": 4.15}, "structure": {"cell": {"a": 7.114, "c": 3.939}, "sites": [["Ra", "2c", "1/3", "2/3", 0], ["N", "1a", 0, 0, 0], ["H", "3g", 0.3088, 0, 0.5], ["O", "3f", 0.8238, 0, 0], ["O", "3g", 0.4445, 0, 0.5]], "relaxed_in": "r²SCAN", "starting_structure": "a guess, made by putting other elements into another crystal's structure, with its cell estimated from like compounds, by learned potentials and a fit to DFT's volumes"}, "ground_state": {"method": "r²SCAN", "program": "dft", "energy_above_hull_meV_per_atom": 0, "band_gap_eV": 3.01, "band_gap_with_spin_orbit_eV": 2.86, "magnetic_order": "none"}, "run_times": {"this_property": ["HSE06 single point with band energies, 2 runs (12 atoms, 45 k-points): 9 s (bands at 1 k-point) and 17 s (bands at 5 k-points) on 16 vCPUs (Intel Xeon).", "HSE06+SOC single point with band energies (12 atoms, 45 k-points, bands at 1 k-point): 5.0 min on 32 vCPUs (Intel Xeon).", "Together these used 2.8 vCPU-hours."]}}